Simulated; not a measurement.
{"material": "F-43m BN(100) on I-42m Zr₃GeO₈(001)", "family": "junctions of semiconductors and insulators", "design": {"substrate": "Zr3GeO8", "film": "BN F-43m", "fit": 1}, "method": "One abrupt interface between two stoichiometric slabs in vacuum, at 0 K, with the film strained to the substrate. Indices are on the axes of each space group's standard setting. Each crystal was relaxed beforehand in r²SCAN+rVV10 in VASP. The learned potential PET-MAD ranked its faces and endings, and with D3 chose the arrangement, and but for magnetic metals and some other magnets set the film's thinning and inner displacements and each slab's far face, which DFT holds as they are. r²SCAN+rVV10 in our DFT code (PAW, 480 eV, dipole correction) relaxed up to 6 Å on each side of the interface, and the same atoms of each slab alone, for up to three pairs of endings. The values are those of the pair with the highest work of separation less the cost of its two cuts, which is the potential's less what the bare slabs gain in DFT. Band edges are those of the unstrained bulk crystals in HSE06, plus any spin–orbit shift from r²SCAN in VASP, lined up by the atoms' potentials in each slab's middle, and followed to the interface along any field there.", "check_against_measurements": {"summary": "The valence offsets were compared with published measurements on 103 pairs, whatever face was measured, and the conduction offsets on 40, many of them derived from measured gaps. They were 0.91 and 0.93 eV off (root mean square). Half of the valence offsets were within 0.38 eV, but 19 missed by over 1 eV, and the worst by 3.9 eV. Sorted afterwards, those with a face that is said to be made neutral by a partly filled plane, or with a warning of a field, did no better than predicting no change, and those with a gap of over 6 eV were about 1.2 eV off. The work and the dipole are unchecked. About a fifth of the library was added after this comparison: most of its magnets, ordered alloys and semimetals, every crystal of over 24 atoms, and those with Pr, Nd or a noble gas.", "properties": {"valence offset": {"bar": "missed, with a mean error in a change of 0.92 eV, against a bar of 0.35 and 1.76 for predicting no change", "least_change_taken_as_resolved": "0.95 eV"}, "conduction offset": {"bar": "missed, with a mean error in a change of 0.70 eV, against a bar of 0.35 and 1.42 for predicting no change", "least_change_taken_as_resolved": "0.95 eV"}}}, "known_limit": "Our DFT code often warns that a k-mesh, which is shifted off Γ, lacks the crystal's symmetry. For 107 bulk crystals with that warning, the HSE06 gaps were within 0.1 eV of VASP's. Its effect on the slabs is untested.", "warnings": ["Nothing tests how far the two crystals would react in time, or whether this interface could be grown. Other faces, endings or oxygen contents can give very different values."], "caution": "Some of these results are doubtful; see the notes after them.", "substrate": {"formula": "Zr3GeO8", "space_group": "I-42m", "lattice_lengths_A": [5.009, 5.009, 10.454], "face": "(001)", "cells_in_the_ending": 1, "outer_planes_before_relaxing": "O₂, Zr₂ at 1.0 Å, O₂ at 1.9 Å, O₂ at 2.6 Å", "on_the_relaxed_bare_face": "each element's outermost atom lies at a depth of 0.0 Å for O, 0.9 Å for Zr and 3.6 Å for Ge", "hse06_gap_eV": 5.72, "r2scan_rvv10_gap_without_spin_orbit_coupling_eV": 4.58, "spin_orbit_coupling_included": true, "bare_ionisation_energy_eV": 8.82, "bare_electron_affinity_eV": 3.11}, "film": {"formula": "BN", "space_group": "F-43m", "lattice_lengths_A": [3.611, 3.611, 3.611], "face": "(100)", "cells_in_the_ending": 2, "outer_planes_before_relaxing": "N, B₂ at 0.9 Å, N₂ at 1.8 Å, B₂ at 2.7 Å", "on_the_relaxed_bare_face": "each element's outermost atom lies at a depth of 0.0 Å for N and 0.9 Å for B", "note": "The lattice lengths are the unstrained crystal's, and the bare levels the strained film's.", "hse06_gap_eV": 5.79, "r2scan_rvv10_gap_without_spin_orbit_coupling_eV": 4.96, "spin_orbit_coupling_included": false, "bare_ionisation_energy_eV": 10.23, "bare_electron_affinity_eV": 4.43}, "fit": "4 cells of BN(100) on 1 of Zr₃GeO₈(001), with [01-1] along [100], in 25.1 Å² and 112 atoms; the film is strained by −1.9% and −1.9% in the plane and +0.9% along its normal", "values": {"valence_offset_eV": 2.17, "conduction_offset_eV": 2.25, "work_of_separation_J_per_m2": 4.7, "shortest_distance_across_A": 1.55, "interface_dipole_eV": 3.58, "alignment": "staggered (type II), with the lower conduction edge in Zr₃GeO₈ and the higher valence edge in BN"}, "standard_errors": {}, "definitions": {"valence_offset_eV": "The film's valence edge less the substrate's.", "conduction_offset_eV": "The film's conduction edge less the substrate's.", "work_of_separation_J_per_m2": "The energy to part the interface into two relaxed slabs, with the film still strained.", "shortest_distance_across_A": "The shortest distance between an atom of the substrate and one of the film.", "interface_dipole_eV": "How far joining raises the film's levels against the substrate's, from where a common vacuum level puts them."}, "search": ["the learned potential PET-MAD, with D3's dispersion, relaxed 32 placings of 4 pairs of endings, and has a work of separation of 4.42 J/m² for this one", "Zr₃GeO₈ ends, before relaxing and in one cell of its face, in O₂, Zr₂ at 1.0 Å, O₂ at 1.9 Å, O₂ at 2.6 Å", "BN(100) is made neutral by a partly filled outer plane, and ends, before relaxing and in 2 cells of its face, in N, B₂ at 0.9 Å, N₂ at 1.8 Å, B₂ at 2.7 Å"], "other_endings": ["in the same DFT with Zr₃GeO₈ ending in O₂, ZrGe at 0.9 Å, O₂ at 1.9 Å, O₂ at 2.6 Å, which ranks 0.77 J/m² behind: valence offset +1.26 eV, conduction offset +1.33 eV, dipole +2.83 eV and work of separation 3.94 J/m², with a bare ionisation energy of 8.66 eV for Zr₃GeO₈ and B–O nearest across (its joined cell's furthest atom, of O, moved 0.84 Å; less sure, for states deep in a bare slab's gap)"], "bonding": "shortest distance across 1.55 Å (B–O, the film's atom first); contacts within 1.17 times their covalent radii and 0.7 Å of both atoms' shortest: B–O 15.9 per nm² at 1.55–1.60 Å, N–Zr 15.9 per nm² at 2.24–2.29 Å", "structure": {"cell_A": [[5.009, 0.0, 0.0], [0.0, 5.009, 0.0], [0.0, 0.0, 50.4]], "symbols": "O O Zr Ge O O O O Zr Zr O O O O Zr Ge O O O O Zr Zr O O O O Zr Ge O O O O Zr Zr O O O O Zr Ge O O O O Zr Zr O O N B B N N B B N N B B N N B B N N B B N N B B N N B B N N B B N N B B N N B B N N B B N N B B N N B B N N B B N N B B N N B B N", "substrate_atoms": 48, "positions_from_the_learned_potential_A": [[3.66, 3.67, 7.67], [1.33, 1.34, 7.67], [5.0, 0.0, 8.61], [2.5, 2.51, 8.38], [3.58, 1.42, 9.34], [1.42, 3.58, 9.34], [0.96, 0.97, 10.27], [4.04, 4.04, 10.27], [5.01, 2.51, 11.16], [2.5, 0.0, 11.16], [3.48, 1.53, 12.09], [1.53, 3.48, 12.09], [1.07, 1.07, 12.86], [3.94, 3.94, 12.86], [2.5, 2.5, 13.79], [0.0, 0.0, 13.79], [1.07, 3.94, 14.73], [3.94, 1.07, 14.73], [3.49, 3.49, 15.45], [1.52, 1.52, 15.45], [2.5, 0.0, 16.41], [0.0, 2.5, 16.41], [0.99, 4.02, 17.36], [4.02, 0.99, 17.36], [3.57, 3.57, 18.08], [1.44, 1.44, 18.08], [0.0, 0.0, 19.02], [2.5, 2.5, 19.02], [3.57, 1.44, 19.96], [1.44, 3.57, 19.96], [0.99, 0.99, 20.68], [4.02, 4.02, 20.68], [0.0, 2.5, 21.63], [2.5, 0.0, 21.63], [3.5, 1.51, 22.64], [1.5, 3.51, 22.64], [1.03, 1.05, 23.29], [3.97, 3.97, 23.29], [2.5, 2.51, 24.19], [5.0, 0.0, 24.27], [1.02, 4.03, 25.37], [3.98, 0.98, 25.37], [3.46, 3.42, 25.75], [1.54, 1.59, 25.74], [2.5, 0.0, 26.75], [5.0, 2.51, 26.76], [1.27, 3.72, 28.22], [3.74, 1.31, 28.22], [1.25, 3.77, 42.73], [2.23, 3.76, 41.77], [2.77, 1.26, 41.76], [2.5, 0.01, 40.93], [5.01, 0.01, 40.93], [1.25, 2.49, 39.99], [1.25, 0.03, 39.99], [1.25, 3.76, 39.1], [1.25, 1.26, 39.1], [2.5, 3.76, 38.19], [2.5, 1.26, 38.19], [2.5, 0.01, 37.28], [5.01, 0.01, 37.28], [1.25, 2.51, 36.37], [1.25, 0.01, 36.37], [1.25, 3.76, 35.46], [1.25, 1.26, 35.46], [5.01, 1.26, 34.54], [2.5, 1.26, 34.54], [2.5, 0.01, 33.63], [5.01, 0.01, 33.63], [1.25, 2.51, 32.72], [1.25, 0.01, 32.72], [1.25, 3.76, 31.82], [1.25, 1.26, 31.82], [5.01, 1.27, 30.91], [2.51, 1.26, 30.91], [2.5, 0.01, 30.0], [5.01, 0.01, 30.03], [1.29, 2.44, 29.08], [1.21, 0.03, 29.1], [1.23, 1.2, 28.19], [3.75, 1.26, 42.73], [4.74, 1.26, 41.77], [0.26, 3.76, 41.76], [5.01, 2.51, 40.93], [2.5, 2.51, 40.93], [3.76, 5.0, 39.99], [3.75, 2.53, 39.99], [3.75, 1.26, 39.1], [3.75, 3.76, 39.1], [5.01, 1.26, 38.19], [5.01, 3.76, 38.19], [5.01, 2.51, 37.28], [2.5, 2.51, 37.28], [3.75, 0.01, 36.37], [3.75, 2.51, 36.37], [3.75, 1.26, 35.46], [3.75, 3.76, 35.46], [2.5, 3.76, 34.54], [5.01, 3.76, 34.54], [5.01, 2.51, 33.63], [2.5, 2.51, 33.63], [3.75, 0.01, 32.72], [3.75, 2.51, 32.72], [3.75, 1.26, 31.82], [3.75, 3.76, 31.82], [2.5, 3.77, 30.91], [5.01, 3.76, 30.91], [5.01, 2.51, 29.99], [2.5, 2.51, 30.01], [3.79, 5.0, 29.1], [3.72, 2.58, 29.08], [3.78, 3.83, 28.19]], "relaxed_positions_A": [[3.66, 3.67, 7.67], [1.33, 1.34, 7.67], [5.0, 0.0, 8.61], [2.5, 2.51, 8.38], [3.58, 1.42, 9.34], [1.42, 3.58, 9.34], [0.96, 0.97, 10.27], [4.04, 4.04, 10.27], [5.01, 2.51, 11.16], [2.5, 0.0, 11.16], [3.48, 1.53, 12.09], [1.53, 3.48, 12.09], [1.07, 1.07, 12.86], [3.94, 3.94, 12.86], [2.5, 2.5, 13.79], [0.0, 0.0, 13.79], [1.07, 3.94, 14.73], [3.94, 1.07, 14.73], [3.49, 3.49, 15.45], [1.52, 1.52, 15.45], [2.5, 0.0, 16.41], [0.0, 2.5, 16.41], [0.99, 4.02, 17.36], [4.02, 0.99, 17.36], [3.57, 3.57, 18.08], [1.44, 1.44, 18.08], [0.0, 0.0, 19.02], [2.5, 2.5, 19.02], [3.57, 1.44, 19.96], [1.44, 3.57, 19.96], [0.99, 0.99, 20.68], [4.02, 4.02, 20.68], [0.0, 2.5, 21.63], [2.5, 0.0, 21.63], [3.49, 1.51, 22.6], [1.51, 3.5, 22.6], [1.03, 1.04, 23.27], [3.97, 3.97, 23.27], [2.5, 2.51, 24.21], [5.01, 0.0, 24.27], [1.03, 4.01, 25.32], [3.98, 1.0, 25.32], [3.47, 3.44, 25.73], [1.53, 1.57, 25.72], [2.5, 0.0, 26.77], [5.01, 2.51, 26.79], [1.26, 3.71, 28.19], [3.75, 1.3, 28.19], [1.25, 3.76, 42.73], [2.23, 3.76, 41.77], [2.77, 1.26, 41.77], [2.5, 0.01, 40.93], [5.01, 0.01, 40.93], [1.25, 2.49, 39.99], [1.25, 0.02, 39.99], [1.25, 3.76, 39.11], [1.25, 1.26, 39.1], [2.5, 3.76, 38.19], [2.5, 1.26, 38.19], [2.5, 0.01, 37.28], [5.01, 0.01, 37.28], [1.25, 2.51, 36.37], [1.25, 0.01, 36.37], [1.25, 3.76, 35.46], [1.25, 1.26, 35.46], [5.01, 1.26, 34.55], [2.5, 1.26, 34.55], [2.5, 0.01, 33.64], [5.01, 0.01, 33.64], [1.25, 2.51, 32.72], [1.25, 0.01, 32.72], [1.25, 3.76, 31.82], [1.25, 1.26, 31.82], [5.01, 1.26, 30.91], [2.51, 1.25, 30.91], [2.5, 0.01, 29.99], [5.01, 0.01, 30.02], [1.29, 2.44, 29.08], [1.21, 0.03, 29.1], [1.24, 1.2, 28.18], [3.75, 1.26, 42.73], [4.74, 1.26, 41.77], [0.26, 3.76, 41.77], [5.01, 2.51, 40.93], [2.5, 2.51, 40.93], [3.76, 5.0, 39.99], [3.75, 2.53, 39.99], [3.75, 1.26, 39.11], [3.75, 3.76, 39.1], [5.01, 1.26, 38.19], [5.01, 3.76, 38.19], [5.01, 2.51, 37.28], [2.5, 2.51, 37.28], [3.75, 0.01, 36.37], [3.75, 2.51, 36.37], [3.75, 1.26, 35.46], [3.75, 3.76, 35.46], [2.5, 3.76, 34.55], [5.01, 3.76, 34.55], [5.01, 2.51, 33.64], [2.5, 2.51, 33.64], [3.75, 0.01, 32.72], [3.75, 2.51, 32.72], [3.76, 1.26, 31.82], [3.75, 3.76, 31.82], [2.5, 3.77, 30.91], [5.01, 3.76, 30.91], [5.01, 2.51, 29.98], [2.5, 2.51, 30.0], [3.79, 4.99, 29.1], [3.72, 2.58, 29.08], [3.77, 3.82, 28.18]], "largest_force_eV_per_A": 0.074}, "notes_on_the_results": {"warnings": ["Alone, the slab of BN has states deep in its gap, as a face that isn't fully reconstructed does. Its bare levels, the dipole and the work may therefore be far from a real surface's, and so may the line-up where the crystals hardly bond."]}, "run_times": ["structure search with the learned potential PET-MAD and D3 (112 atoms): 351 s on 16 vCPUs (AMD EPYC).", "r²SCAN+rVV10 potentials and edges of a bulk crystal in our DFT code, 2 runs (2 to 12 atoms): 5 to 9 s each on 16 vCPUs (AMD EPYC, Intel Xeon).", "HSE06 band edges of a bulk crystal in our DFT code, 2 runs (2 to 12 atoms): 6 to 13 s each on 16 vCPUs (AMD EPYC).", "r²SCAN+rVV10 relaxation of a slab in our DFT code, 5 runs (48 to 112 atoms): 33 to 361 s each on 16 vCPUs (AMD EPYC, Intel Xeon).", "r²SCAN+rVV10 single point of a slab in our DFT code, 5 runs (48 to 112 atoms): 13 to 112 s each on 16 vCPUs (AMD EPYC, Intel Xeon)."]}